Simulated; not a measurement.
{"formula": "SnB12H12", "space_group": "C2/c", "property": "Bader charges", "method": {"name": "r²SCAN, with Bader's analysis of the density", "program": "our DFT code", "known_error": "In our tests on over 100 crystals, our DFT code's and VASP's mean charges of an element differed by 0.01 e in the median, and by about 0.3 e at most, in perchlorates, where our DFT code's match a calculation with all the electrons."}, "notes": ["Sites are numbered by element in the order of the structure's list, and are given only where an element's atoms differ by 0.05 e or more.", "A Bader charge is not an oxidation state: in a salt it's usually smaller, and in an alloy it also counts how the atoms share the space.", "Our own script averages the atoms' charges, and gives any maximum of the density on a bond between two like atoms of a non-metal or metalloid to those atoms.", "The values leave out spin–orbit coupling.", "The remaining notes are on the crystal's structure and ground state.", "The gap in r²SCAN is typically 20 to 30% too narrow, by our tests."], "values": {"mean_charges_e": {"Sn": 1.37, "B": 0.5, "H": -0.62}, "charges_of_unlike_sites_e": {"B1": 0.54, "B2": 0.51, "B3": 0.55, "B4": 0.41, "B5": 0.63, "B6": 0.38}, "mean_basin_volumes_Å3": {"Sn": 21.6, "B": 6.6, "H": 10.6}}, "structure": {"cell": {"a": 7.11, "b": 12.98, "c": 10.674, "beta": 90.51}, "sites": [["Sn", "4e", 0, 0.1791, 0.25], ["B", "8f", 0.0361, 0.1671, 0.9068], ["B", "8f", 0.0806, 0.0564, 0.8136], ["B", "8f", 0.0806, 0.2786, 0.8141], ["B", "8f", 0.1517, 0.2349, 0.6637], ["B", "8f", 0.1544, 0.0982, 0.6622], ["B", "8f", 0.2237, 0.1672, 0.7994], ["H", "8f", 0.0646, 0.1669, 0.0178], ["H", "8f", 0.1151, 0.3344, 0.1622], ["H", "8f", 0.1391, 0.3572, 0.8581], ["H", "8f", 0.1428, 0.0203, 0.3612], ["H", "8f", 0.2363, 0.4491, 0.3986], ["H", "8f", 0.2418, 0.2157, 0.3997]], "relaxed_in": "r²SCAN", "starting_structure": "a guess, made by putting other elements into another crystal's structure, and relaxing or resizing it with learned potentials"}, "ground_state": {"method": "r²SCAN", "program": "our DFT code", "energy_above_hull_meV_per_atom": 0, "magnetic_order": "none"}, "notes_on_the_results": {"notes": ["The basins leave out 7% of the cell, where the density is under 0.001 electrons per bohr³."]}, "run_times": {"this_property": ["Our DFT code, r²SCAN single point with Bader charges (50 atoms, 81 k-points): 20 s on 16 vCPUs (Intel Xeon)."]}}